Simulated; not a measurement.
{"property": "how strain changes a point defect's energies", "host": "4H-SiC", "formula": "SiC", "defect": "F on a site of C paired with Ga on a site of Si", "symbol": "F_C–Ga_Si", "method": "Plane-wave PAW DFT, in a supercell of 160 sites with one k-point away from Γ, Gaussian smearing of 0.01 eV and no symmetry, at 0 K and without vibrations, dispersion or spin–orbit coupling. Each charge starts from its own lowest site, structure and spin, which a search of many sites, rebonded shapes and random moves had found in r²SCAN and HSE06, without strain and with an older build. HSE06 relaxed the atoms to 0.005 eV/Å without strain, and to 0.01 at each strain of the series. DD-r²SCAN and r²SCAN each moved the atoms again, without strain. Each method has its own lattice and elastic constants, and its cutoff's middle is 510 eV in HSE06, 570 eV in DD-r²SCAN and 570 eV in r²SCAN. DD-r²SCAN is a dielectric-dependent global hybrid on r²SCAN, whose 15.1% of exact exchange is the inverse of r²SCAN's optical permittivity. G₀W₀ gives only the slope of the host's gap, on r²SCAN's orbitals and lattice and among 6×6×2 k-points. Each relaxed cell was searched for lower electronic states. A strained one starts from the unstrained structure and magnetic order, so another form may come lower under strain. Dipoles come from the stress less the perfect supercell's, averaged over the defect's own symmetry. Charged formation energies have Kumagai and Oba's correction, with r²SCAN's static permittivity and its slope in the strain. Their dipoles take the band edge's own slope, in place of the program's estimated offset.", "known_error": "Against measurements, and as a share of their mean size, HSE06 missed the volumes of 12 dopants in Si, Ge, GaAs and diamond by 20% on average, the pressure shifts of 16 levels in Si, Ge, GaAs and InP by 19%, and the traceless dipoles of 6 defects in Si and diamond by 26%, with every clear sign right. Most of those levels' shifts are largely the band's own. No other host was checked, and so no oxide or nitride.", "definitions": "Strain and stress are positive in tension. The conventional cell's a lies along x and its b in the plane of x and y, and tensors are listed as xx, yy, zz, yz, xz and xy. The elastic dipole is minus the formation energy's slope in the strain, with the atoms' chemical potentials fixed. The relaxation volume is that energy's slope in the pressure, where 1 Å³ is 6.24 meV/GPa. It's the crystal's change of volume at a fixed number of sites. An atom's listed neighbours are only its nearest, and may leave out bonds that are over about a tenth longer. A charged defect's values depend on where its electrons go, and have the Fermi level tied to the valence band's top unless they name the conduction band. Where a strain splits either edge, dipoles and slopes take its mean, while the series takes the highest valence state and the lowest conduction one. Under biaxial strain the crystal is a film on the named plane with a free face, and under uniaxial stress a bar along the named direction with free sides, both by linear elasticity. Slopes are for the printed orientation under each equivalent plane or direction. The series takes at each sign the one that lowers the energy most, as if the defect could turn. Each charge is oriented and turned by itself, so the difference of two charges' printed slopes needn't be a level's. The values hold only for the printed form and its copies under the host's symmetry. Any form on an unlike site or along an unlike bond (basal instead of along c, or the reverse) wasn't strained, though it can lie close in energy and have slopes of the other sign.", "notes": [], "host_crystal": {"space_group": "P6_3mc", "a_b_c_Å": {"HSE06": [3.073, 3.073, 10.056], "DD-r²SCAN": [3.069, 3.069, 10.048], "r²SCAN": [3.078, 3.078, 10.077]}, "volume_per_atom_Å3": {"HSE06": 10.28, "DD-r²SCAN": 10.25, "r²SCAN": 10.33}, "bulk_modulus_GPa": {"HSE06": 232, "DD-r²SCAN": 235, "r²SCAN": 227}, "elastic_constants_in_HSE06_GPa": {"C11": 528, "C12": 115, "C13": 57, "C33": 577, "C44": 171, "C66": 207}, "band_gap_eV": {"HSE06": 3.15, "DD-r²SCAN": 3.51, "r²SCAN": 2.61}, "gap_under_pressure_meV_per_GPa": {"HSE06": 2.3, "DD-r²SCAN": 3.0, "r²SCAN": 2.3, "G₀W₀": 4.4}, "dipole_to_add_per_unit_charge_for_the_conduction_band_in_HSE06_eV": [-2.6, -2.6, 6.8, 0.0, 0.0, 0.0]}, "states": [{"charge": 2, "net_spin_μB": 0, "structure_in_HSE06": {"point_group_within_0.1_Å": "m", "in_words": "One Ga has 3 C at 1.93 Å, and lies 0.29 Å from a site of Si, which in the perfect crystal has 4 neighbours at a mean 1.89 Å. One F has 2 Si at 1.94 to 1.96 Å, and lies 0.29 Å from a site of C, which in the perfect crystal has 4 neighbours at a mean 1.88 Å. The host's other largest moves are Si by 0.51 Å.", "nearest_atoms_Å": ["Ga -0.99 0.58 0.30", "F 0.99 -0.57 -0.30", "C -2.38 -0.51 -0.48", "C -0.74 2.32 -0.48", "C -0.75 0.44 2.21", "Si 0.79 -2.42 0.28", "Si 2.50 0.53 0.29", "Si 0.77 -0.44 -2.82"]}, "Bader_charges_and_volumes_in_HSE06": "Ga +1.34 e and 10.5 Å³; F -0.94 e and 11.6 Å³; the perfect host's C -2.86 e and 16.3 Å³; the perfect host's Si +2.86 e and 4.3 Å³", "elastic_dipole_eV": {"HSE06": [12.5, 12.3, 7.1, -0.8, 1.4, -0.2], "DD-r²SCAN": [12.0, 11.8, 6.8, -0.8, 1.4, -0.2], "r²SCAN": [12.3, 12.3, 6.7, -0.6, 1.5, 0.3]}, "relaxation_volume_Å3": {"HSE06": 7.3, "DD-r²SCAN": 6.9, "r²SCAN": 7.4}, "relaxation_volume_with_the_Fermi_level_at_the_conduction_band_Å3": {"HSE06": 8.0, "DD-r²SCAN": 7.9, "r²SCAN": 8.1}, "slopes_of_the_formation_energy": {"meV_per_%_of_biaxial_strain": {"(0 0 1)": {"HSE06": -233, "DD-r²SCAN": -225, "r²SCAN": -234}}, "meV_per_%_of_strain_under_uniaxial_stress": {"[1 0 0], [0 1 0]": {"HSE06": -93, "DD-r²SCAN": -91, "r²SCAN": -92}, "[1 1 0]": {"HSE06": -90, "DD-r²SCAN": -88, "r²SCAN": -96}}}}, {"charge": 0, "net_spin_μB": 0, "structure_in_HSE06": {"point_group_within_0.1_Å": "m", "in_words": "One Ga has 3 C at 1.94 to 1.95 Å and 1 F at 2.07 Å, and lies 0.25 Å from a site of Si, which in the perfect crystal has 4 neighbours at a mean 1.89 Å. One F has 1 Si at 1.65 Å, and lies 0.81 Å from a site of C, which in the perfect crystal has 4 neighbours at a mean 1.88 Å. The host's other largest moves are Si by 0.39 Å.", "nearest_atoms_Å": ["Ga -0.67 0.39 0.69", "F 0.67 -0.39 -0.69", "Si 1.00 -0.57 -2.29", "C -0.47 2.16 -0.08", "C -2.11 -0.66 -0.08", "C -0.44 0.26 2.62"]}, "Bader_charges_and_volumes_in_HSE06": "Ga +1.38 e and 9.9 Å³; F -0.96 e and 10.0 Å³", "elastic_dipole_eV": {"HSE06": [9.0, 2.2, 24.5, -2.8, 4.9, -5.9], "DD-r²SCAN": [9.3, 2.1, 24.5, -3.0, 5.1, -6.3], "r²SCAN": [9.1, 2.4, 24.2, -2.8, 4.9, -5.7]}, "relaxation_volume_Å3": {"HSE06": 8.3, "DD-r²SCAN": 8.2, "r²SCAN": 8.5}, "slopes_of_the_formation_energy": {"meV_per_%_of_biaxial_strain": {"(0 0 1)": {"HSE06": -64, "DD-r²SCAN": -70, "r²SCAN": -72}}, "meV_per_%_of_strain_under_uniaxial_stress": {"[1 0 0], [0 1 0]": {"HSE06": -66, "DD-r²SCAN": -71, "r²SCAN": -68}, "[1 1 0]": {"HSE06": 57, "DD-r²SCAN": 59, "r²SCAN": 51}}}}], "levels": [{"transition": "(+2/0)", "above_the_valence_band_eV": {"HSE06": 1.59, "DD-r²SCAN": 1.72, "r²SCAN": 1.17}, "growth_of_its_distance_from_the_valence_band_meV_per_GPa": {"HSE06": 3, "DD-r²SCAN": 4, "r²SCAN": 3}, "growth_of_its_distance_from_the_conduction_band_meV_per_GPa": {"HSE06": -1, "DD-r²SCAN": -1, "r²SCAN": -1}}], "agreement_of_the_methods": "Each of the defect's volumes and slopes has 3 methods. Of the 9 that aren't close to zero, they agree on every sign, and their range is a median 6% of the largest size. They agree on the order of the charges' volumes.", "series_in_HSE06": {"hydrostatic_pressure": {"volume_change_%": [-1.5, 0.0, 1.5], "pressure_GPa": [3.6, 0.0, -3.38], "band_gap_eV": [3.153, 3.146, 3.138], "charge_+2": {"change_in_formation_energy_meV": [161, 0, -160], "the_same_at_the_conduction_band_meV": [175, 0, -176], "mean_distance_from_Ga_to_its_3_nearest_C_Å": [1.92, 1.928, 1.937], "mean_distance_from_F_to_its_2_nearest_Si_Å": [1.947, 1.951, 1.955]}, "charge_0": {"change_in_formation_energy_meV": [179, 0, -180], "mean_distance_from_Ga_to_its_3_nearest_C_Å": [1.935, 1.944, 1.953], "mean_distance_from_F_to_its_1_nearest_Si_Å": [1.644, 1.646, 1.647]}, "(+2/0)_above_the_valence_band_eV": [1.597, 1.588, 1.578]}, "biaxial_strain_on_(0 0 1)": {"strain_%": [-2.0, -1.0, 0.0, 1.0, 2.0], "stress_GPa": [-13.7, -6.58, 0.0, 6.06, 11.62], "volume_change_per_unit_strain": 1.8, "band_gap_eV": [2.986, 3.073, 3.146, 3.145, 3.042], "rise_of_the_valence_top_beyond_its_mean_slope_meV": [13, 3, 0, 64, 161], "charge_+2": {"change_in_formation_energy_meV": [479, 237, 0, -131, -216], "the_same_at_the_conduction_band_meV": [159, 91, 0, -133, -424], "mean_distance_from_Ga_to_its_3_nearest_C_Å": [1.911, 1.92, 1.928, 1.938, 1.947], "mean_distance_from_F_to_its_2_nearest_Si_Å": [1.92, 1.935, 1.951, 2.039, 2.087]}, "charge_0": {"change_in_formation_energy_meV": [39, 43, 0, -83, -201], "mean_distance_from_Ga_to_its_3_nearest_C_Å": [1.933, 1.938, 1.944, 1.951, 1.959], "mean_distance_from_F_to_its_1_nearest_Si_Å": [1.628, 1.637, 1.646, 1.653, 1.66]}, "(+2/0)_above_the_valence_band_eV": [1.368, 1.491, 1.588, 1.612, 1.595]}, "uniaxial_stress_along_[1 0 0]_unless_another_is_named": {"strain_%": [-1.0, 0.0, 1.0], "stress_GPa": [-5.12, 0.0, 4.87], "volume_change_per_unit_strain": 0.71, "band_gap_eV": [3.04, 3.146, 3.069], "rise_of_the_valence_top_beyond_its_mean_slope_meV": [55, 0, 50], "charge_+2": {"direction": ["[1 1 0]", null, "[1 0 0]"], "change_in_formation_energy_meV": [195, 0, -1], "the_same_at_the_conduction_band_meV": [-17, 0, -155], "mean_distance_from_Ga_to_its_3_nearest_C_Å": [1.922, 1.928, 1.93], "mean_distance_from_F_to_its_2_nearest_Si_Å": [1.93, 1.951, 1.95]}, "charge_0": {"direction": ["[1 1 0]", null, "[1 0 0]"], "change_in_formation_energy_meV": [-68, 0, -76], "mean_distance_from_Ga_to_its_3_nearest_C_Å": [1.938, 1.944, 1.945], "mean_distance_from_F_to_its_1_nearest_Si_Å": [1.646, 1.646, 1.651]}, "(+2/0)_above_the_valence_band_eV": [1.457, 1.588, 1.55]}}, "run_times": ["HSE06 relaxation and search for lower states of the perfect supercell, in the DFT code (160 atoms): 21 s on one H100.", "HSE06 relaxation and search for lower states, in the DFT code, 2 runs (160 atoms): 26 to 40 s each on one H100.", "HSE06 relaxations and searches for lower states under strain of the perfect supercell, in the DFT code, 4 runs (160 atoms): 33 to 60 s each on one H200.", "HSE06 relaxations and searches for lower states under strain, in the DFT code, 2 runs (160 atoms): 142 to 143 s each on one H100.", "DD-r²SCAN relaxation and search for lower states of the perfect supercell, in the DFT code (160 atoms): 26 s on one H100.", "DD-r²SCAN relaxation and search for lower states, in the DFT code, 2 runs (160 atoms): 30 to 39 s each on one H100.", "r²SCAN relaxation and search for lower states of the perfect supercell, in the DFT code (160 atoms): 89 s on 8 vCPUs (AMD EPYC).", "r²SCAN relaxation and search for lower states, in the DFT code, 2 runs (160 atoms): 106 to 146 s each on 8 vCPUs (AMD EPYC 9755)."]}